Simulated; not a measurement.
{"series": "Wet etching by HF₂⁻, with 3 further water molecules: Si(OH)₃ bound to a substituted Si", "what_changes": "the group that leaves", "about": "These values are gathered from the members' own records, and the series may have further members that aren't given here. A pair of members is compared in the methods that have both. The methods disagree on it if two put it in opposite orders, each by more than any stated margin, and it's otherwise too close to tell if one is within that margin. Signs are counted likewise. A percentage is null where the mean size is within the margin. Agreement between methods doesn't show that they're right.", "quantities": [{"quantity": "the free-energy barrier at 25 °C, in kJ/mol, as the largest rise from the separate reactants, their complex or an intermediate", "methods_and_checks": ["Each cluster is a free molecule, whose name gives the bond that breaks after a dash, or as atoms 1 and 2 of its SMILES, and one step's rate isn't a film's etch rate. The functionals' values are def2-TZVPD single points by PySCF 2.15.1, in SMD water unless another continuum is named, on B3LYP-D4's structures, which a learned potential proposed, and with B3LYP-D4's vibrations. Any CCSD(T) is Psi4 1.11's DLPNO, with MP2's correction to the basis limit and ωB97M-V's solvation. The separate reactants are the cluster alone, and the etchant with its waters, each at 1 mol/L but for water, which is pure. Every method's barrier is along the path whose top is the lowest found by ωB97M-V, though it may start from a minimum beside that path, and every method's highest free energy is on that same path, which needn't be the lowest by the other methods. These calculations missed their check against measurements. ωB97M-V's barriers are 13 kJ/mol (17%) off on average for molecules in water, and order 49 of 53 clearly different pairs rightly, but its differences are about as far off as the measured ones are large. Against films' etch rates it's 27 kJ/mol (30%) off for Si, Ge and their compounds, and 44 (54%) too low for metals' oxides. It orders only 24 of 35 clear pairs of films rightly, and wrongly makes nitride faster than silica in dilute HF, and Ge slower than Si in H₂O₂."], "members": [{"member": "Si(OH)₃–SiH₃", "note": "Associative.", "ωB97M-V": 56.5, "PBE0-D3(BJ)": 57.8, "r²SCAN-D4": 54.4, "LC-ωPBE-D3(BJ)": 79.4, "CCSD(T)": 67.9, "ωB97M-V in C-PCM": 53.1}, {"member": "Si(OH)₃–SiH₂OH", "note": "Associative.", "ωB97M-V": 70.7, "PBE0-D3(BJ)": 72.1, "r²SCAN-D4": 68.6, "LC-ωPBE-D3(BJ)": 95.6, "CCSD(T)": 83.0, "ωB97M-V in C-PCM": 60.8}, {"member": "Si(OH)₃–Si(OH)₃", "note": "Associative.", "ωB97M-V": 75.7, "PBE0-D3(BJ)": 80.1, "r²SCAN-D4": 78.0, "LC-ωPBE-D3(BJ)": 103.6, "ωB97M-V in C-PCM": 67.5}, {"member": "Si(OH)₃–SiH₂F", "note": "Associative.", "ωB97M-V": 64.5, "PBE0-D3(BJ)": 68.4, "r²SCAN-D4": 60.3, "LC-ωPBE-D3(BJ)": 89.8, "CCSD(T)": 78.8, "ωB97M-V in C-PCM": 57.8}, {"member": "Si(OH)₃–SiF₃", "note": "Associative.", "ωB97M-V": 35.2, "PBE0-D3(BJ)": 38.3, "r²SCAN-D4": 31.9, "LC-ωPBE-D3(BJ)": 44.6, "ωB97M-V in C-PCM": 27.2}, {"member": "Si(OH)₃–SiH₂CH₃", "note": "Associative.", "ωB97M-V": 94.5, "PBE0-D3(BJ)": 94.9, "r²SCAN-D4": 88.3, "LC-ωPBE-D3(BJ)": 119.4, "ωB97M-V in C-PCM": 88.2}, {"member": "Si(OH)₃–SiH₂BH₃⁻", "note": "Associative. Its record lists a doubt.", "ωB97M-V": 134.5, "PBE0-D3(BJ)": 129.4, "r²SCAN-D4": 120.6, "LC-ωPBE-D3(BJ)": 157.4, "ωB97M-V in C-PCM": 126.1}, {"member": "Si(OH)₃–SiH₂PH₂", "note": "Associative.", "ωB97M-V": 63.1, "PBE0-D3(BJ)": 64.7, "r²SCAN-D4": 57.6, "LC-ωPBE-D3(BJ)": 87.2, "CCSD(T)": 72.4, "ωB97M-V in C-PCM": 55.6}], "agreement": {"margin": 4.0, "all methods": {"on_each_member's_sign": {"agree": 8, "disagree": 0}, "on_each_pair's_order": {"agree": 25, "disagree": 0, "too_close_to_tell": 3}}, "PBE0-D3(BJ) against ωB97M-V": {"on_each_member's_sign": {"agree": 8, "disagree": 0}, "on_each_pair's_order": {"agree": 26, "disagree": 0, "too_close_to_tell": 2}, "mean_difference": 1.37, "mean_absolute_difference_as_percent_of_the_mean_size": 3.6, "mean_absolute_difference_in_changes_between_members_as_percent_of_their_mean_size": 9.6}, "r²SCAN-D4 against ωB97M-V": {"on_each_member's_sign": {"agree": 8, "disagree": 0}, "on_each_pair's_order": {"agree": 26, "disagree": 0, "too_close_to_tell": 2}, "mean_difference": -4.38, "mean_absolute_difference_as_percent_of_the_mean_size": 6.7, "mean_absolute_difference_in_changes_between_members_as_percent_of_their_mean_size": 15.6}, "LC-ωPBE-D3(BJ) against ωB97M-V": {"on_each_member's_sign": {"agree": 8, "disagree": 0}, "on_each_pair's_order": {"agree": 27, "disagree": 0, "too_close_to_tell": 1}, "mean_difference": 22.8, "mean_absolute_difference_as_percent_of_the_mean_size": 30.7, "mean_absolute_difference_in_changes_between_members_as_percent_of_their_mean_size": 16.0}, "ωB97M-V in C-PCM against ωB97M-V": {"on_each_member's_sign": {"agree": 8, "disagree": 0}, "on_each_pair's_order": {"agree": 25, "disagree": 0, "too_close_to_tell": 3}, "mean_difference": -7.3, "mean_absolute_difference_as_percent_of_the_mean_size": 9.8, "mean_absolute_difference_in_changes_between_members_as_percent_of_their_mean_size": 6.6}, "CCSD(T) against ωB97M-V": {"on_each_member's_sign": {"agree": 4, "disagree": 0}, "on_each_pair's_order": {"agree": 5, "disagree": 0, "too_close_to_tell": 1}, "mean_difference": 11.8, "mean_absolute_difference_as_percent_of_the_mean_size": 18.6, "mean_absolute_difference_in_changes_between_members_as_percent_of_their_mean_size": 36.1}}}, {"quantity": "the path's highest free energy above the separate reactants at 25 °C, in kJ/mol", "methods_and_checks": ["Each cluster is a free molecule, whose name gives the bond that breaks after a dash, or as atoms 1 and 2 of its SMILES, and one step's rate isn't a film's etch rate. The functionals' values are def2-TZVPD single points by PySCF 2.15.1, in SMD water unless another continuum is named, on B3LYP-D4's structures, which a learned potential proposed, and with B3LYP-D4's vibrations. Any CCSD(T) is Psi4 1.11's DLPNO, with MP2's correction to the basis limit and ωB97M-V's solvation. The separate reactants are the cluster alone, and the etchant with its waters, each at 1 mol/L but for water, which is pure. Every method's barrier is along the path whose top is the lowest found by ωB97M-V, though it may start from a minimum beside that path, and every method's highest free energy is on that same path, which needn't be the lowest by the other methods. These calculations missed their check against measurements. ωB97M-V's barriers are 13 kJ/mol (17%) off on average for molecules in water, and order 49 of 53 clearly different pairs rightly, but its differences are about as far off as the measured ones are large. Against films' etch rates it's 27 kJ/mol (30%) off for Si, Ge and their compounds, and 44 (54%) too low for metals' oxides. It orders only 24 of 35 clear pairs of films rightly, and wrongly makes nitride faster than silica in dilute HF, and Ge slower than Si in H₂O₂."], "members": [{"member": "Si(OH)₃–SiH₃", "ωB97M-V": 56.5, "PBE0-D3(BJ)": 57.8, "r²SCAN-D4": 54.4, "LC-ωPBE-D3(BJ)": 79.4, "CCSD(T)": 67.9, "ωB97M-V in C-PCM": 53.1}, {"member": "Si(OH)₃–SiH₂OH", "ωB97M-V": 70.7, "PBE0-D3(BJ)": 72.1, "r²SCAN-D4": 64.4, "LC-ωPBE-D3(BJ)": 95.6, "CCSD(T)": 83.0, "ωB97M-V in C-PCM": 60.8}, {"member": "Si(OH)₃–Si(OH)₃", "ωB97M-V": 75.7, "PBE0-D3(BJ)": 80.1, "r²SCAN-D4": 73.1, "LC-ωPBE-D3(BJ)": 103.6, "ωB97M-V in C-PCM": 67.5}, {"member": "Si(OH)₃–SiH₂F", "ωB97M-V": 64.5, "PBE0-D3(BJ)": 68.4, "r²SCAN-D4": 60.3, "LC-ωPBE-D3(BJ)": 89.8, "CCSD(T)": 78.8, "ωB97M-V in C-PCM": 57.8}, {"member": "Si(OH)₃–SiF₃", "ωB97M-V": 35.2, "PBE0-D3(BJ)": 38.3, "r²SCAN-D4": 31.9, "LC-ωPBE-D3(BJ)": 44.6, "ωB97M-V in C-PCM": 27.2}, {"member": "Si(OH)₃–SiH₂CH₃", "ωB97M-V": 94.5, "PBE0-D3(BJ)": 94.9, "r²SCAN-D4": 88.3, "LC-ωPBE-D3(BJ)": 119.4, "ωB97M-V in C-PCM": 88.2}, {"member": "Si(OH)₃–SiH₂BH₃⁻", "ωB97M-V": 134.5, "PBE0-D3(BJ)": 129.4, "r²SCAN-D4": 120.6, "LC-ωPBE-D3(BJ)": 157.4, "ωB97M-V in C-PCM": 126.1}, {"member": "Si(OH)₃–SiH₂PH₂", "ωB97M-V": 63.1, "PBE0-D3(BJ)": 64.7, "r²SCAN-D4": 57.6, "LC-ωPBE-D3(BJ)": 87.2, "CCSD(T)": 72.4, "ωB97M-V in C-PCM": 55.6}], "agreement": {"margin": 4.0, "all methods": {"on_each_member's_sign": {"agree": 8, "disagree": 0}, "on_each_pair's_order": {"agree": 25, "disagree": 0, "too_close_to_tell": 3}}, "PBE0-D3(BJ) against ωB97M-V": {"on_each_member's_sign": {"agree": 8, "disagree": 0}, "on_each_pair's_order": {"agree": 26, "disagree": 0, "too_close_to_tell": 2}, "mean_difference": 1.37, "mean_absolute_difference_as_percent_of_the_mean_size": 3.6, "mean_absolute_difference_in_changes_between_members_as_percent_of_their_mean_size": 9.6}, "r²SCAN-D4 against ωB97M-V": {"on_each_member's_sign": {"agree": 8, "disagree": 0}, "on_each_pair's_order": {"agree": 26, "disagree": 0, "too_close_to_tell": 2}, "mean_difference": -5.51, "mean_absolute_difference_as_percent_of_the_mean_size": 7.4, "mean_absolute_difference_in_changes_between_members_as_percent_of_their_mean_size": 12.0}, "LC-ωPBE-D3(BJ) against ωB97M-V": {"on_each_member's_sign": {"agree": 8, "disagree": 0}, "on_each_pair's_order": {"agree": 27, "disagree": 0, "too_close_to_tell": 1}, "mean_difference": 22.8, "mean_absolute_difference_as_percent_of_the_mean_size": 30.7, "mean_absolute_difference_in_changes_between_members_as_percent_of_their_mean_size": 16.0}, "ωB97M-V in C-PCM against ωB97M-V": {"on_each_member's_sign": {"agree": 8, "disagree": 0}, "on_each_pair's_order": {"agree": 25, "disagree": 0, "too_close_to_tell": 3}, "mean_difference": -7.3, "mean_absolute_difference_as_percent_of_the_mean_size": 9.8, "mean_absolute_difference_in_changes_between_members_as_percent_of_their_mean_size": 6.6}, "CCSD(T) against ωB97M-V": {"on_each_member's_sign": {"agree": 4, "disagree": 0}, "on_each_pair's_order": {"agree": 5, "disagree": 0, "too_close_to_tell": 1}, "mean_difference": 11.8, "mean_absolute_difference_as_percent_of_the_mean_size": 18.6, "mean_absolute_difference_in_changes_between_members_as_percent_of_their_mean_size": 36.1}}}]}